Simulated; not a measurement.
{"formula": "CaIr4In2Ge4", "space_group": "I-42m", "property": "elastic stiffness", "method": {"name": "r²SCAN, from the stresses under strains of about 1% with the atoms relaxed, at 0 K", "program": "dft", "known_error": "In our tests of r²SCAN on semiconductors and insulators without moments, the bulk modulus was typically 6% from the measured one (167 crystals), and the shear modulus 4%, mostly too high (57). The strained cells have tetrahedra with Blöchl's correction."}, "notes": ["The constants are the independent ones, in Voigt's notation, with x along a and y in the plane of a and b.", "The first three moduli are a polycrystal's, as Hill's means of Reuss's and Voigt's bounds, and they give the sound speeds and the Debye temperature. The hydrostatic bulk modulus is a single crystal's, in the limit of zero pressure. The minimum conductivity is Cahill's estimate of what vibrations alone would carry in the same solid fully disordered, at high temperature, and isn't the crystal's.", "An elastically stable crystal can still have unstable vibrations.", "The values leave out spin–orbit coupling.", "The remaining notes are on the crystal's structure and ground state.", "In an intermetallic compound, boride, carbide or silicide of a transition metal, the gap in r²SCAN can be too wide as well as too narrow.", "With spin–orbit coupling a gap in r²SCAN is usually too narrow, so it needn't be nearer the real one than the gap without."], "structure": {"cell": {"a": 6.902, "c": 8.755}, "sites": [["Ca", "2a", 0, 0, 0], ["Ir", "8i", 0.1598, 0.1598, 0.3989], ["In", "4c", 0, 0.5, 0], ["Ge", "8i", 0.1807, 0.1807, 0.6959]], "relaxed_in": "r²SCAN", "starting_structure": "a guess, made by putting other elements into another crystal's structure, and relaxing or resizing it with learned potentials"}, "values": {"bulk_modulus_GPa": 149, "shear_modulus_GPa": 82.5, "young_modulus_GPa": 209, "poisson_ratio": 0.27, "elastically_stable": true, "elastic_constants_GPa": {"C11": 267, "C12": 58.8, "C13": 113, "C33": 239, "C44": 99.8, "C66": 63.0}, "density_g_per_cm3": 10.6, "hydrostatic_bulk_modulus_GPa": 149, "bulk_modulus_bounds_GPa": [149, 149], "shear_modulus_bounds_GPa": [79.9, 85.1], "universal_anisotropy_index": 0.33, "bulk_over_shear_modulus": 1.8, "young_moduli_along_x_y_z_GPa": [214, 214, 161], "linear_compressibilities_along_x_y_z_per_TPa": [2.41, 2.41, 1.91], "longitudinal_sound_speed_km_per_s": 4.95, "transverse_sound_speed_km_per_s": 2.79, "mean_sound_speed_km_per_s": 3.11, "debye_temperature_K": 347, "minimum_lattice_thermal_conductivity_W_per_m_K": 0.82}, "ground_state": {"method": "r²SCAN", "program": "dft", "energy_above_hull_meV_per_atom": 0, "magnetic_order": "none"}, "run_times": {"this_property": ["r²SCAN relaxation in a fixed cell for the elastic constants, 4 runs (11 atoms, 11×11×11 k-mesh): from 28 s (4 steps) to 3.0 min (5 steps) on 16 vCPUs, summing to 7.6 min."]}}